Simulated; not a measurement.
{"formula": "Ta2Ru5Si", "space_group": "Pbam", "property": "Bader charges", "method": {"name": "r²SCAN, with Bader's analysis of the density", "program": "our DFT code", "known_error": "In our tests on over 100 crystals, our DFT code's and VASP's mean charges of an element differed by 0.01 e in the median, and by about 0.3 e at most, in perchlorates, where our DFT code's match a calculation with all the electrons."}, "notes": ["Sites are numbered by element in the order of the structure's list, and are given only where an element's atoms differ by 0.05 e or more.", "A Bader charge is not an oxidation state: in a salt it's usually smaller, and in an alloy it also counts how the atoms share the space.", "Our own script averages the atoms' charges, and gives any maximum of the density on a bond between two like atoms of a non-metal or metalloid to those atoms.", "Electrons between the atoms, as in an electride, count as an atom's unless the density has a maximum there.", "The values leave out spin–orbit coupling."], "values": {"mean_charges_e": {"Ta": 1.46, "Ru": -0.66, "Si": 0.39}, "charges_of_unlike_sites_e": {"Ru1": -0.64, "Ru2": -0.75, "Ru3": -0.58}, "mean_basin_volumes_Å3": {"Ta": 12.0, "Ru": 15.8, "Si": 11.3}}, "structure": {"cell": {"a": 5.351, "b": 10.355, "c": 4.122}, "sites": [["Ta", "4g", 0.1609, 0.1389, 0], ["Ru", "2b", 0, 0, 0.5], ["Ru", "4g", 0.1736, 0.3932, 0], ["Ru", "4h", 0.1037, 0.7378, 0.5], ["Si", "2d", 0, 0.5, 0.5]], "relaxed_in": "r²SCAN", "starting_structure": "a guess, made by putting other elements into another crystal's structure, and relaxing or resizing it with learned potentials"}, "ground_state": {"method": "r²SCAN", "program": "our DFT code", "energy_above_hull_meV_per_atom": 0, "magnetic_order": "none"}, "run_times": {"this_property": ["Our DFT code, r²SCAN single point with Bader charges (16 atoms, 378 k-points): 20 s on 16 vCPUs (AMD EPYC)."]}}